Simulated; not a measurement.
{"material": "R-3m Cs₂O(0001) on R-3m YOF(0001)", "family": "junctions of semiconductors and insulators", "design": {"substrate": "YOF", "film": "Cs2O", "fit": 1}, "method": "One abrupt interface between two stoichiometric slabs in vacuum, at 0 K, with the film strained to the substrate. Indices are on the axes of each space group's standard setting. Each crystal was relaxed beforehand in r²SCAN+rVV10 in VASP. The learned potential PET-MAD ranked its faces and endings, and with D3 chose the arrangement, and but for magnetic metals and some other magnets set the film's thinning and inner displacements and each slab's far face, which DFT holds as they are. r²SCAN+rVV10 in our DFT code (PAW, 480 eV, dipole correction) relaxed up to 6 Å on each side of the interface, and the same atoms of each slab alone, for up to three pairs of endings. The values are those of the pair with the highest work of separation less the cost of its two cuts, which is the potential's less what the bare slabs gain in DFT. Band edges are those of the unstrained bulk crystals in HSE06, plus any spin–orbit shift from r²SCAN in VASP, lined up by the atoms' potentials in each slab's middle, and followed to the interface along any field there.", "check_against_measurements": {"summary": "The valence offsets were compared with published measurements on 103 pairs, whatever face was measured, and the conduction offsets on 40, many of them derived from measured gaps. They were 0.91 and 0.93 eV off (root mean square). Half of the valence offsets were within 0.38 eV, but 19 missed by over 1 eV, and the worst by 3.9 eV. Sorted afterwards, those with a face that is said to be made neutral by a partly filled plane, or with a warning of a field, did no better than predicting no change, and those with a gap of over 6 eV were about 1.2 eV off. The work and the dipole are unchecked. About a fifth of the library was added after this comparison: most of its magnets, ordered alloys and semimetals, every crystal of over 24 atoms, and those with Pr, Nd or a noble gas.", "properties": {"valence offset": {"bar": "missed, with a mean error in a change of 0.92 eV, against a bar of 0.35 and 1.76 for predicting no change", "least_change_taken_as_resolved": "0.95 eV"}, "conduction offset": {"bar": "missed, with a mean error in a change of 0.70 eV, against a bar of 0.35 and 1.42 for predicting no change", "least_change_taken_as_resolved": "0.95 eV"}}}, "known_limit": "Our DFT code often warns that a k-mesh, which is shifted off Γ, lacks the crystal's symmetry. For 107 bulk crystals with that warning, the HSE06 gaps were within 0.1 eV of VASP's. Its effect on the slabs is untested.", "warnings": ["Nothing tests how far the two crystals would react in time, or whether this interface could be grown. Other faces, endings or oxygen contents can give very different values."], "caution": "Some of these results are doubtful; see the notes after them.", "substrate": {"formula": "YOF", "space_group": "R-3m", "lattice_lengths_A": [3.786, 3.786, 18.832], "face": "(0001)", "cells_in_the_ending": 1, "outer_planes_before_relaxing": "F, Y at 1.0 Å, O at 1.6 Å", "on_the_relaxed_bare_face": "each element's outermost atom lies at a depth of 0.0 Å for F, 1.1 Å for Y and 1.6 Å for O", "hse06_gap_eV": 6.66, "r2scan_rvv10_gap_without_spin_orbit_coupling_eV": 5.47, "spin_orbit_coupling_included": true, "bare_ionisation_energy_eV": 7.53, "bare_electron_affinity_eV": 0.87}, "film": {"formula": "Cs2O", "space_group": "R-3m", "lattice_lengths_A": [4.155, 4.155, 19.272], "face": "(0001)", "cells_in_the_ending": 1, "outer_planes_before_relaxing": "Cs, O at 1.5 Å", "on_the_relaxed_bare_face": "each element's outermost atom lies at a depth of 0.0 Å for Cs and 1.5 Å for O", "note": "The lattice lengths are the unstrained crystal's, and the bare levels the strained film's.", "hse06_gap_eV": 2.27, "r2scan_rvv10_gap_without_spin_orbit_coupling_eV": 1.58, "spin_orbit_coupling_included": true, "bare_ionisation_energy_eV": 2.23, "bare_electron_affinity_eV": -0.04}, "fit": "7 cells of Cs₂O(0001) on 9 of YOF(0001), with [1-540] along [1-210], in 111.7 Å² and 225 atoms; the film is strained by +3.3% and +3.3% in the plane and −4.4% along its normal", "values": {"valence_offset_eV": 5.06, "conduction_offset_eV": 0.67, "work_of_separation_J_per_m2": 0.21, "shortest_distance_across_A": 3.17, "interface_dipole_eV": -0.24, "alignment": "staggered (type II), with the lower conduction edge in YOF and the higher valence edge in Cs₂O"}, "standard_errors": {}, "definitions": {"valence_offset_eV": "The film's valence edge less the substrate's.", "conduction_offset_eV": "The film's conduction edge less the substrate's.", "work_of_separation_J_per_m2": "The energy to part the interface into two relaxed slabs, with the film still strained.", "shortest_distance_across_A": "The shortest distance between an atom of the substrate and one of the film.", "interface_dipole_eV": "How far joining raises the film's levels against the substrate's, from where a common vacuum level puts them."}, "search": ["the learned potential PET-MAD, with D3's dispersion, relaxed 32 placings, and has a work of separation of 0.59 J/m² for this one", "YOF ends, before relaxing and in one cell of its face, in F, Y at 1.0 Å, O at 1.6 Å", "Cs₂O ends, before relaxing and in one cell of its face, in Cs, O at 1.5 Å"], "other_endings": [], "bonding": "shortest distance across 3.17 Å (Cs–F, the film's atom first); contacts within 1.17 times their covalent radii and 0.7 Å of both atoms' shortest: Cs–F 5.4 per nm² at 3.17–3.48 Å, Cs–Y 0.9 per nm² at 4.03 Å", "structure": {"cell_A": [[11.358, 0.0, 0.0], [-5.679, 9.836, 0.0], [0.0, 0.0, 50.4]], "symbols": "F Y O O Y F F Y O O Y F F Y O O Y F F Y O O Y F F Y O O Y F F Y O O Y F F Y O O Y F F Y O O Y F F Y O O Y F F Y O O Y F F Y O O Y F F Y O O Y F F Y O O Y F F Y O O Y F F Y O O Y F F Y O O Y F F Y O O Y F F Y O O Y F F Y O O Y F F Y O O Y F F Y O O Y F F Y O O Y F F Y O O Y F F Y O O Y F F Y O O Y F F Y O O Y F F Y O O Y F Cs O Cs Cs O Cs Cs O Cs Cs O Cs Cs O Cs Cs O Cs Cs O Cs Cs O Cs Cs O Cs Cs O Cs Cs O Cs Cs O Cs Cs O Cs Cs O Cs Cs O Cs Cs O Cs Cs O Cs Cs O Cs Cs O Cs Cs O Cs Cs O Cs", "substrate_atoms": 162, "positions_from_the_learned_potential_A": [[1.9, 1.1, 7.46], [0.0, 2.19, 8.52], [0.0, 0.0, 9.09], [0.0, 2.19, 10.78], [9.46, 3.28, 11.34], [1.89, 1.09, 12.4], [1.89, 3.28, 13.76], [1.89, 1.09, 14.8], [0.0, 2.19, 15.36], [1.89, 1.09, 17.07], [0.0, 2.19, 17.63], [0.0, 0.0, 18.68], [-0.0, 2.19, 20.08], [9.46, 3.28, 21.07], [1.89, 1.09, 21.67], [1.89, 3.28, 23.38], [1.88, 1.09, 23.88], [-0.0, 2.18, 25.08], [0.0, 4.38, 7.46], [-1.89, 5.46, 8.52], [-1.89, 3.28, 9.09], [-1.89, 5.47, 10.78], [7.57, 6.56, 11.34], [0.0, 4.37, 12.4], [-0.0, 6.56, 13.76], [0.0, 4.37, 14.8], [-1.89, 5.46, 15.36], [-0.0, 4.37, 17.07], [-1.89, 5.46, 17.63], [-1.89, 3.28, 18.68], [-1.89, 5.47, 20.08], [-3.78, 6.56, 21.07], [-0.0, 4.37, 21.67], [0.0, 6.56, 23.38], [-0.0, 4.37, 23.89], [-1.9, 5.46, 25.08], [-1.89, 7.65, 7.46], [-3.79, 8.74, 8.52], [-3.78, 6.56, 9.09], [-3.79, 8.74, 10.78], [11.36, 0.0, 11.34], [-1.89, 7.65, 12.4], [-1.89, 9.84, 13.76], [-1.89, 7.65, 14.8], [-3.79, 8.74, 15.36], [-1.89, 7.65, 17.07], [-3.79, 8.74, 17.63], [-3.79, 6.56, 18.68], [-3.79, 8.75, 20.09], [5.68, 9.84, 21.07], [-1.89, 7.65, 21.67], [3.78, 0.0, 23.37], [-1.89, 7.66, 23.88], [-3.79, 8.76, 25.08], [5.68, 1.1, 7.46], [3.79, 2.19, 8.52], [3.79, 0.0, 9.09], [3.79, 2.19, 10.78], [1.89, 3.28, 11.34], [5.68, 1.09, 12.4], [5.68, 3.28, 13.76], [5.68, 1.09, 14.8], [3.79, 2.19, 15.36], [5.68, 1.09, 17.07], [3.79, 2.19, 17.63], [3.79, 0.0, 18.68], [3.79, 2.19, 20.09], [1.89, 3.28, 21.07], [5.68, 1.09, 21.67], [5.68, 3.28, 23.37], [5.68, 1.09, 23.87], [3.79, 2.19, 25.04], [3.79, 4.38, 7.46], [1.89, 5.46, 8.52], [1.89, 3.28, 9.09], [1.89, 5.47, 10.78], [-0.0, 6.56, 11.34], [3.79, 4.37, 12.4], [3.79, 6.56, 13.76], [3.79, 4.37, 14.8], [1.89, 5.46, 15.36], [3.79, 4.37, 17.07], [1.89, 5.46, 17.63], [1.89, 3.28, 18.68], [1.89, 5.46, 20.08], [0.0, 6.56, 21.07], [3.78, 4.37, 21.67], [3.79, 6.55, 23.38], [3.78, 4.37, 23.88], [1.9, 5.47, 25.08], [1.9, 7.65, 7.46], [0.0, 8.74, 8.52], [0.0, 6.56, 9.09], [0.0, 8.74, 10.78], [3.79, 0.0, 11.34], [1.89, 7.65, 12.4], [1.89, 9.84, 13.76], [1.89, 7.65, 14.8], [0.0, 8.74, 15.36], [1.89, 7.65, 17.07], [0.0, 8.74, 17.63], [0.0, 6.56, 18.68], [0.0, 8.74, 20.09], [3.78, 0.0, 21.07], [1.89, 7.65, 21.67], [1.9, 9.83, 23.37], [1.9, 7.64, 23.88], [-0.01, 8.76, 25.06], [9.47, 1.1, 7.46], [7.57, 2.19, 8.52], [7.57, 0.0, 9.09], [7.57, 2.19, 10.78], [5.68, 3.28, 11.34], [9.47, 1.09, 12.4], [9.47, 3.28, 13.76], [9.47, 1.09, 14.8], [7.57, 2.19, 15.36], [9.47, 1.09, 17.07], [7.57, 2.19, 17.63], [7.57, 0.0, 18.68], [7.57, 2.19, 20.08], [5.68, 3.28, 21.07], [9.46, 1.09, 21.67], [-1.89, 3.28, 23.38], [9.46, 1.09, 23.88], [7.57, 2.17, 25.04], [7.57, 4.38, 7.46], [5.68, 5.46, 8.52], [5.68, 3.28, 9.09], [5.68, 5.47, 10.78], [3.79, 6.56, 11.34], [7.57, 4.37, 12.4], [7.57, 6.56, 13.76], [7.57, 4.37, 14.8], [5.68, 5.46, 15.36], [7.57, 4.37, 17.07], [5.68, 5.46, 17.63], [5.68, 3.28, 18.68], [5.68, 5.47, 20.08], [3.79, 6.56, 21.07], [7.57, 4.38, 21.67], [-3.78, 6.56, 23.37], [7.57, 4.38, 23.88], [5.69, 5.46, 25.07], [5.68, 7.65, 7.46], [3.79, 8.74, 8.52], [3.79, 6.56, 9.09], [3.79, 8.74, 10.78], [7.57, 0.0, 11.34], [5.68, 7.65, 12.4], [5.68, 9.84, 13.76], [5.68, 7.65, 14.8], [3.79, 8.74, 15.36], [5.68, 7.65, 17.07], [3.79, 8.74, 17.63], [3.79, 6.56, 18.68], [3.79, 8.74, 20.08], [1.89, 9.83, 21.07], [5.68, 7.65, 21.67], [5.67, 9.83, 23.37], [5.68, 7.65, 23.88], [3.78, 8.74, 25.08], [2.66, 3.87, 42.94], [4.28, 5.75, 41.44], [1.85, 6.22, 40.03], [4.28, 5.74, 36.83], [1.85, 6.21, 35.37], [3.47, 8.08, 33.91], [1.83, 6.21, 30.85], [3.49, 8.08, 29.56], [4.25, 5.76, 27.94], [-1.4, 2.47, 42.94], [0.22, 4.34, 41.44], [-2.21, 4.82, 40.03], [0.23, 4.34, 36.83], [-2.21, 4.81, 35.37], [-0.59, 6.68, 33.91], [-2.19, 4.83, 30.84], [-0.58, 6.68, 29.5], [0.23, 4.33, 27.9], [-3.83, 9.49, 42.94], [3.47, 1.53, 41.44], [1.04, 2.01, 40.03], [3.47, 1.53, 36.83], [1.04, 2.0, 35.37], [2.66, 3.87, 33.91], [1.02, 1.98, 30.86], [2.64, 3.86, 29.55], [3.48, 1.5, 27.99], [5.9, 1.06, 42.94], [7.52, 2.94, 41.44], [5.09, 3.41, 40.03], [7.53, 2.93, 36.83], [5.1, 3.4, 35.37], [6.72, 5.27, 33.91], [5.08, 3.41, 30.87], [6.7, 5.29, 29.57], [7.53, 2.92, 28.0], [3.47, 8.09, 42.94], [10.77, 0.13, 41.44], [8.34, 0.6, 40.03], [10.77, 0.12, 36.83], [8.34, 0.59, 35.37], [-1.4, 2.46, 33.91], [8.37, 0.58, 30.87], [-1.39, 2.47, 29.54], [10.8, 0.12, 27.91], [6.71, 5.28, 42.94], [-3.02, 7.15, 41.44], [5.9, 7.63, 40.03], [-3.02, 7.15, 36.83], [5.91, 7.62, 35.37], [-3.83, 9.49, 33.91], [5.9, 7.63, 30.87], [-3.84, 9.47, 29.54], [-3.07, 7.1, 27.91], [-0.59, 6.68, 42.94], [1.03, 8.56, 41.44], [-1.4, 9.03, 40.03], [1.04, 8.55, 36.83], [-1.39, 9.02, 35.37], [5.9, 1.06, 33.91], [-1.4, 8.99, 30.84], [5.91, 1.05, 29.59], [1.05, 8.57, 27.96]], "relaxed_positions_A": [[1.9, 1.1, 7.46], [0.0, 2.19, 8.52], [0.0, 0.0, 9.09], [0.0, 2.19, 10.78], [9.46, 3.28, 11.34], [1.89, 1.09, 12.4], [1.89, 3.28, 13.76], [1.89, 1.09, 14.8], [0.0, 2.19, 15.36], [1.89, 1.09, 17.07], [0.0, 2.19, 17.63], [0.0, 0.0, 18.68], [-0.0, 2.19, 20.04], [9.47, 3.28, 21.09], [1.89, 1.09, 21.65], [1.89, 3.28, 23.34], [1.89, 1.09, 23.9], [0.0, 2.18, 24.97], [0.0, 4.38, 7.46], [-1.89, 5.46, 8.52], [-1.89, 3.28, 9.09], [-1.89, 5.47, 10.78], [7.57, 6.56, 11.34], [0.0, 4.37, 12.4], [0.0, 6.56, 13.76], [0.0, 4.37, 14.8], [-1.89, 5.46, 15.36], [0.0, 4.37, 17.07], [-1.89, 5.46, 17.63], [-1.89, 3.28, 18.68], [-1.89, 5.47, 20.04], [-3.78, 6.56, 21.09], [-0.0, 4.37, 21.66], [0.0, 6.56, 23.34], [-0.0, 4.37, 23.91], [-1.9, 5.46, 24.97], [-1.89, 7.65, 7.46], [-3.79, 8.74, 8.52], [-3.78, 6.56, 9.09], [-3.79, 8.74, 10.78], [11.36, 0.0, 11.34], [-1.89, 7.65, 12.4], [-1.89, 9.84, 13.76], [-1.89, 7.65, 14.8], [-3.79, 8.74, 15.36], [-1.89, 7.65, 17.07], [-3.79, 8.74, 17.63], [-3.79, 6.56, 18.68], [-3.79, 8.74, 20.04], [5.68, 9.84, 21.09], [-1.89, 7.65, 21.66], [3.78, 0.0, 23.34], [-1.89, 7.65, 23.91], [-3.79, 8.75, 24.97], [5.68, 1.1, 7.46], [3.79, 2.19, 8.52], [3.79, 0.0, 9.09], [3.79, 2.19, 10.78], [1.89, 3.28, 11.34], [5.68, 1.09, 12.4], [5.68, 3.28, 13.76], [5.68, 1.09, 14.8], [3.79, 2.19, 15.36], [5.68, 1.09, 17.07], [3.79, 2.19, 17.63], [3.79, 0.0, 18.68], [3.79, 2.19, 20.04], [1.89, 3.28, 21.09], [5.68, 1.09, 21.65], [5.68, 3.28, 23.34], [5.68, 1.09, 23.9], [3.79, 2.19, 24.95], [3.79, 4.38, 7.46], [1.89, 5.46, 8.52], [1.89, 3.28, 9.09], [1.89, 5.47, 10.78], [-0.0, 6.56, 11.34], [3.79, 4.37, 12.4], [3.79, 6.56, 13.76], [3.79, 4.37, 14.8], [1.89, 5.46, 15.36], [3.79, 4.37, 17.07], [1.89, 5.46, 17.63], [1.89, 3.28, 18.68], [1.89, 5.46, 20.04], [0.0, 6.56, 21.09], [3.79, 4.37, 21.65], [3.79, 6.56, 23.34], [3.79, 4.37, 23.9], [1.9, 5.47, 24.97], [1.9, 7.65, 7.46], [0.0, 8.74, 8.52], [0.0, 6.56, 9.09], [0.0, 8.74, 10.78], [3.79, 0.0, 11.34], [1.89, 7.65, 12.4], [1.89, 9.84, 13.76], [1.89, 7.65, 14.8], [0.0, 8.74, 15.36], [1.89, 7.65, 17.07], [0.0, 8.74, 17.63], [0.0, 6.56, 18.68], [0.0, 8.74, 20.04], [3.78, 0.0, 21.09], [1.9, 7.65, 21.65], [1.9, 9.83, 23.34], [1.9, 7.65, 23.91], [-0.01, 8.75, 24.95], [9.47, 1.1, 7.46], [7.57, 2.19, 8.52], [7.57, 0.0, 9.09], [7.57, 2.19, 10.78], [5.68, 3.28, 11.34], [9.47, 1.09, 12.4], [9.47, 3.28, 13.76], [9.47, 1.09, 14.8], [7.57, 2.19, 15.36], [9.47, 1.09, 17.07], [7.57, 2.19, 17.63], [7.57, 0.0, 18.68], [7.57, 2.19, 20.04], [5.68, 3.28, 21.09], [9.47, 1.09, 21.65], [-1.89, 3.28, 23.34], [9.46, 1.09, 23.91], [7.57, 2.18, 24.95], [7.57, 4.38, 7.46], [5.68, 5.46, 8.52], [5.68, 3.28, 9.09], [5.68, 5.47, 10.78], [3.79, 6.56, 11.34], [7.57, 4.37, 12.4], [7.57, 6.56, 13.76], [7.57, 4.37, 14.8], [5.68, 5.46, 15.36], [7.57, 4.37, 17.07], [5.68, 5.46, 17.63], [5.68, 3.28, 18.68], [5.68, 5.47, 20.04], [3.79, 6.56, 21.09], [7.57, 4.38, 21.65], [-3.78, 6.56, 23.34], [7.57, 4.38, 23.9], [5.69, 5.47, 24.97], [5.68, 7.65, 7.46], [3.79, 8.74, 8.52], [3.79, 6.56, 9.09], [3.79, 8.74, 10.78], [7.57, 0.0, 11.34], [5.68, 7.65, 12.4], [5.68, 9.84, 13.76], [5.68, 7.65, 14.8], [3.79, 8.74, 15.36], [5.68, 7.65, 17.07], [3.79, 8.74, 17.63], [3.79, 6.56, 18.68], [3.79, 8.74, 20.04], [1.89, 9.83, 21.09], [5.68, 7.65, 21.65], [5.68, 9.84, 23.34], [5.68, 7.65, 23.91], [3.78, 8.74, 24.97], [2.66, 3.87, 43.12], [4.28, 5.75, 41.61], [1.85, 6.22, 40.21], [4.28, 5.74, 37.01], [1.85, 6.21, 35.55], [3.47, 8.08, 34.09], [1.84, 6.21, 30.86], [3.5, 8.08, 29.44], [4.25, 5.77, 27.96], [-1.4, 2.47, 43.12], [0.22, 4.34, 41.61], [-2.21, 4.81, 40.21], [0.22, 4.34, 37.01], [-2.21, 4.81, 35.55], [-0.59, 6.68, 34.09], [-2.19, 4.82, 30.85], [-0.58, 6.67, 29.4], [0.24, 4.33, 27.93], [-3.83, 9.49, 43.12], [3.46, 1.53, 41.61], [1.04, 2.0, 40.21], [3.47, 1.53, 37.01], [1.04, 2.0, 35.55], [2.66, 3.87, 34.09], [1.02, 1.99, 30.87], [2.64, 3.87, 29.43], [3.48, 1.51, 28.02], [5.9, 1.06, 43.12], [7.52, 2.94, 41.61], [5.09, 3.41, 40.21], [7.53, 2.93, 37.01], [5.1, 3.4, 35.55], [6.72, 5.27, 34.09], [5.08, 3.42, 30.87], [6.7, 5.3, 29.44], [7.53, 2.93, 28.03], [3.47, 8.09, 43.12], [10.77, 0.13, 41.61], [8.34, 0.6, 40.21], [10.77, 0.12, 37.01], [8.34, 0.59, 35.55], [-1.4, 2.46, 34.09], [8.37, 0.57, 30.88], [-1.38, 2.46, 29.43], [10.81, 0.12, 27.94], [6.71, 5.28, 43.12], [-3.03, 7.15, 41.61], [5.9, 7.62, 40.21], [-3.02, 7.15, 37.01], [5.91, 7.62, 35.55], [-3.83, 9.49, 34.09], [5.9, 7.62, 30.89], [-3.85, 9.47, 29.43], [-3.06, 7.11, 27.94], [-0.59, 6.68, 43.12], [1.03, 8.56, 41.61], [-1.4, 9.03, 40.21], [1.04, 8.55, 37.01], [-1.39, 9.02, 35.55], [5.9, 1.06, 34.09], [-1.42, 8.99, 30.86], [5.91, 1.05, 29.47], [1.05, 8.58, 27.99]], "largest_force_eV_per_A": 0.026}, "notes_on_the_results": {"warnings": ["Alone, the slab of Cs₂O has states deep in its gap, as a face that isn't fully reconstructed does. Its bare levels, the dipole and the work may therefore be far from a real surface's, and so may the line-up where the crystals hardly bond."]}, "run_times": ["structure search with the learned potential PET-MAD and D3 (225 atoms): 297 s on 16 vCPUs (AMD EPYC).", "r²SCAN+rVV10 potentials and edges of a bulk crystal in our DFT code, 2 runs (3 to 6 atoms): 3 to 11 s each on 16 vCPUs (AMD EPYC).", "HSE06 band edges of a bulk crystal in our DFT code, 2 runs (3 to 6 atoms): 9 to 13 s each on 16 vCPUs (AMD EPYC, Intel Xeon).", "r²SCAN+rVV10 relaxation of a slab in our DFT code, 3 runs (63 to 225 atoms): 90 to 1,089 s each on 16 vCPUs (Intel Xeon).", "r²SCAN+rVV10 single point of a slab in our DFT code, 3 runs (63 to 225 atoms): 51 to 348 s each on 16 vCPUs (Intel Xeon)."]}